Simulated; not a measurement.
{"material": "Im-3m Cr(110) on P4₂/mnm PbO₂(100)", "family": "metals on semiconductors and insulators", "design": {"substrate": "PbO2", "film": "Cr", "fit": 1}, "method": "Our DFT code. r²SCAN+rVV10 with PAW at 480 eV and a dipole correction, on two stoichiometric slabs that meet at one interface, in vacuum. A metal's slab is about 12 Å thick, and another's about 18 to 22 Å, or less in the densest crystals. The learned potential PET-MAD, with D3, thins the strained film, relaxes each slab's far face, and searches the placings of a few stored endings. It moves a magnetic metal, and some other magnets, only as a whole, and those thin as a usual metal does. For up to three pairs of endings, DFT then relaxes up to 6 Å on each side of the interface, with the rest of the film rigid, and the same atoms of each slab alone. The values are those of the pair with the highest work of separation less the cost of its two cuts, which is the potential's less what the bare slabs gain in DFT. Band edges are the unstrained bulk crystals' in HSE06, plus spin–orbit shifts from r²SCAN in VASP where an element is as heavy as Cu (in a magnet, only with Se, Br, Te or I). They are lined up by the atoms' potentials in each slab's middle, and followed to the interface along any field there. Where a metal's carriers enter r²SCAN's own bands, they are read just behind the relaxed atoms. The crystals were relaxed once beforehand in VASP's r²SCAN+rVV10, and PET-MAD ranked their faces.", "check_against_measurements": {"summary": "The barriers were compared with published measurements on 249 pairs, whatever face was measured and with a pair's two barriers related by its measured gap, and were 0.45 eV off for electrons and 0.53 for holes (root mean square), with the largest misses on wide gaps. Their differences between two substrates under one metal beat predicting none, though for electrons only narrowly without the gaps of over 5 eV, but those between two metals on one substrate didn't: they were 0.44 eV off against 0.38, though 70% of those measured at 0.2 eV or more had the right sign. The works were compared with those of 62 pairs, mostly from liquid drops on ceramics or glass and then raised by 28% (the median by which the solid metals' calculated surface energies exceed their liquids' measured surface tensions), and were 0.76 J/m² too high on average, most of all on nitrides, SiC and diamond, and their differences were worse than predicting none (1.04 against 0.54 J/m²). The dipole is unchecked. Where two metals' barriers were calculated to differ by 0.65 eV or more, the measured difference was typically a third of that, so a ranking of metals is the calculation's, and may not hold in real contacts. The 25 electron barriers that were calculated at 0.6 eV or less, with 1.5 eV or more for holes, were 0.5 eV too low on average. About a fifth of the library was added after this comparison: most of its magnets, ordered alloys and semimetals, every crystal of over 24 atoms, and those with Pr, Nd or a noble gas. Eleven electron barriers with those metals, seven of them Cr's, were then 0.77 eV off, or 0.43 without Cr on BN, which was 2.2 eV too low. Three more were stopped unfinished.", "properties": {"electron barrier": {"bar": "missed, with an error in a change of substrate of 0.63 eV, against a bar of 0.40 and 1.31 for predicting no change", "least_change_taken_as_resolved": "0.65 eV"}, "hole barrier": {"bar": "missed, with an error in a change of substrate of 0.80 eV, against a bar of 0.40 and 1.71 for predicting no change", "least_change_taken_as_resolved": "0.8 eV"}}, "failed": {"a barrier's change between two metals on one substrate": "an error of 0.44 eV, against a bar of 0.40 and 0.38 for predicting no change", "work of separation": "an error in a change of 1.04 J/m², against a bar of 0.45 and 0.54 for predicting no change"}}, "known_limit": "Against measurements of liquid metals on crystals with a gap, this method's works of separation did worse than predicting no change. They are those of ideal, clean faces, and can be many times the measured ones, above all on diamond, SiC and nitrides.", "no_result": "PbO₂ has no gap in HSE06 with spin–orbit coupling.", "run_times": ["structure search with the learned potential PET-MAD and D3 (129 atoms): 196 s on 16 vCPUs (Intel Xeon).", "r²SCAN+rVV10 potentials and edges of a bulk crystal in our DFT code (6 atoms): 19 s on 16 vCPUs (Intel Xeon).", "HSE06 band edges of a bulk crystal in our DFT code (6 atoms): 9 s on 16 vCPUs (AMD EPYC)."]}